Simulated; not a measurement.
{"formula": "Ba3Ge6O9N4", "space_group": "P3", "property": "effective masses", "method": {"name": "r²SCAN without spin–orbit coupling or phonons, as the bare bands' conductivity masses, averaged over each edge's carriers at 300 K", "program": "The DFT code and BoltzTraP2 26.3.1", "known_error": "We have no test on bands as narrow as its holes', whose masses depend strongly on the functional, and whose real carriers often hop as small polarons, while in our tests the electrons' masses of 12 semiconductors were 8% off HSE06's."}, "notes": ["A carrier's mass is the harmonic mean over directions.", "The distance to the next band is the least at one k-point, among the states within 0.1 eV of the edge.", "Coordinates of k are in the reciprocal axes of the conventional cell.", "The remaining notes are on the crystal's structure and ground state.", "The gap in r²SCAN is typically 20 to 30% too narrow, by our tests."], "structure": {"cell": {"a": 7.54, "c": 6.974}, "sites": [["Ba", "1a", 0, 0, 0], ["Ba", "1b", "1/3", "2/3", 0.1364], ["Ba", "1c", "2/3", "1/3", 0.1728], ["Ge", "3d", 0.037, 0.7818, 0.4745], ["Ge", "3d", 0.4456, 0.0672, 0.6996], ["O", "3d", 0.0043, 0.3745, 0.9327], ["O", "3d", 0.1165, 0.42, 0.5178], ["O", "3d", 0.2935, 0.2886, 0.2378], ["N", "1a", 0, 0, 0.5334], ["N", "3d", 0.4197, 0.2936, 0.6432]], "relaxed_in": "r²SCAN", "starting_structure": "a guess, made by putting other elements into another crystal's structure, and relaxing or resizing it with learned potentials"}, "values": {"electron_mass_mₑ": 0.41, "electron_masses_by_direction_mₑ": {"in the ab plane": 0.37, "along c": 0.49}, "electron_density_of_states_mass_mₑ": 0.4, "effective_density_of_conduction_states_at_300_K_per_cm3": 6.4e+18, "conduction_bottom_at": "Γ", "distance_to_the_next_conduction_band_eV": 1.71, "hole_mass_mₑ": 12, "hole_masses_by_direction_mₑ": {"in the ab plane": 11, "along c": 14}, "hole_density_of_states_mass_mₑ": 15, "effective_density_of_valence_states_at_300_K_per_cm3": 1.4e+21, "valence_top_at": "near k = (0.33, 0.33, 0.23)", "distance_to_the_next_valence_band_eV": 0.02}, "ground_state": {"method": "r²SCAN", "program": "dft", "energy_above_hull_meV_per_atom": 1, "magnetic_order": "none"}, "run_times": {"this_property": ["r²SCAN single point with band energies, 6 runs (22 atoms, 36 k-points): from 14 s (bands at 28 k-points) to 60 s (bands at 320 k-points) on 16 vCPUs (AMD EPYC), summing to 3.4 min.", "r²SCAN single point with band energies (22 atoms, 36 k-points, bands at 1 k-point): 23 s on 4 vCPUs (AMD EPYC).", "BoltzTraP2, band interpolation and Boltzmann transport (22 atoms, 5 bands, 326 irreducible k-points): 12 s on 4 vCPUs (Intel Xeon).", "Together these used 57 vCPU-minutes."]}}